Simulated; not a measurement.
{"material": "P3₁21 Te(10-10) on F-43m VFeSb(100)", "family": "junctions of semiconductors and insulators", "design": {"substrate": "VFeSb", "film": "Te", "fit": 1}, "method": "One abrupt interface between two stoichiometric slabs in vacuum, at 0 K, with the film strained to the substrate. Indices are on the axes of each space group's standard setting. Each crystal was relaxed beforehand in r²SCAN+rVV10 in VASP. The learned potential PET-MAD ranked its faces and endings, and with D3 chose the arrangement, and but for magnetic metals and some other magnets set the film's thinning and inner displacements and each slab's far face, which DFT holds as they are. r²SCAN+rVV10 in our DFT code (PAW, 480 eV, dipole correction) relaxed up to 6 Å on each side of the interface, and the same atoms of each slab alone, for up to three pairs of endings. The values are those of the pair with the highest work of separation less the cost of its two cuts, which is the potential's less what the bare slabs gain in DFT. Band edges are those of the unstrained bulk crystals in HSE06, plus any spin–orbit shift from r²SCAN in VASP, lined up by the atoms' potentials in each slab's middle, and followed to the interface along any field there.", "check_against_measurements": {"summary": "The valence offsets were compared with published measurements on 103 pairs, whatever face was measured, and the conduction offsets on 40, many of them derived from measured gaps. They were 0.91 and 0.93 eV off (root mean square). Half of the valence offsets were within 0.38 eV, but 19 missed by over 1 eV, and the worst by 3.9 eV. Sorted afterwards, those with a face that is said to be made neutral by a partly filled plane, or with a warning of a field, did no better than predicting no change, and those with a gap of over 6 eV were about 1.2 eV off. The work and the dipole are unchecked. About a fifth of the library was added after this comparison: most of its magnets, ordered alloys and semimetals, every crystal of over 24 atoms, and those with Pr, Nd or a noble gas.", "properties": {"valence offset": {"bar": "missed, with a mean error in a change of 0.92 eV, against a bar of 0.35 and 1.76 for predicting no change", "least_change_taken_as_resolved": "0.95 eV"}, "conduction offset": {"bar": "missed, with a mean error in a change of 0.70 eV, against a bar of 0.35 and 1.42 for predicting no change", "least_change_taken_as_resolved": "0.95 eV"}}}, "known_limit": "Our DFT code often warns that a k-mesh, which is shifted off Γ, lacks the crystal's symmetry. For 107 bulk crystals with that warning, the HSE06 gaps were within 0.1 eV of VASP's. Its effect on the slabs is untested.", "warnings": ["Nothing tests how far the two crystals would react in time, or whether this interface could be grown. Other faces, endings or oxygen contents can give very different values."], "caution": "Some of these results are doubtful; see the notes after them.", "substrate": {"formula": "VFeSb", "space_group": "F-43m", "lattice_lengths_A": [5.738, 5.738, 5.738], "face": "(100)", "cells_in_the_ending": 2, "outer_planes_before_relaxing": "Fe, V₂Sb₂ at 1.4 Å, Fe₂ at 2.9 Å", "on_the_relaxed_bare_face": "each element's outermost atom lies at a depth of 0.0 Å for Fe, 0.9 Å for Sb and 1.3 Å for V", "hse06_gap_eV": 1.44, "r2scan_rvv10_gap_without_spin_orbit_coupling_eV": 0.6, "spin_orbit_coupling_included": true, "bare_ionisation_energy_eV": 4.61, "bare_electron_affinity_eV": 3.17}, "film": {"formula": "Te", "space_group": "P3_121", "lattice_lengths_A": [4.467, 4.467, 5.95], "face": "(10-10)", "cells_in_the_ending": 1, "outer_planes_before_relaxing": "Te, Te at 1.0 Å, Te at 2.1 Å", "note": "The lattice lengths are the unstrained crystal's, and the bare levels the strained film's.", "hse06_gap_eV": 0.41, "r2scan_rvv10_gap_without_spin_orbit_coupling_eV": 0.34, "spin_orbit_coupling_included": true, "bare_ionisation_energy_eV": 4.6, "bare_electron_affinity_eV": 4.19}, "fit": "4 cells of Te(10-10) on 6 of VFeSb(100), with [0001] along [001], in 98.8 Å² and 216 atoms; the film is strained by −3.6% and −3.6% in the plane and +5.5% along its normal", "values": {"valence_offset_eV": 0.91, "conduction_offset_eV": -0.12, "work_of_separation_J_per_m2": 1.95, "shortest_distance_across_A": 2.57, "interface_dipole_eV": 0.9, "alignment": "between types I and II, as the two conduction edges are nearly level"}, "standard_errors": {}, "definitions": {"valence_offset_eV": "The film's valence edge less the substrate's.", "conduction_offset_eV": "The film's conduction edge less the substrate's.", "work_of_separation_J_per_m2": "The energy to part the interface into two relaxed slabs, with the film still strained.", "shortest_distance_across_A": "The shortest distance between an atom of the substrate and one of the film.", "interface_dipole_eV": "How far joining raises the film's levels against the substrate's, from where a common vacuum level puts them."}, "search": ["the learned potential PET-MAD, with D3's dispersion, relaxed 32 placings, and has a work of separation of 2.00 J/m² for this one", "VFeSb(100) is made neutral by a partly filled outer plane, and ends, before relaxing and in 2 cells of its face, in Fe, V₂Sb₂ at 1.4 Å, Fe₂ at 2.9 Å", "Te ends, before relaxing and in one cell of its face, in Te, Te at 1.0 Å, Te at 2.1 Å", "Te is chiral, and the search may have laid it in either hand"], "other_endings": [], "bonding": "shortest distance across 2.57 Å (Te–Fe, the film's atom first); contacts within 1.17 times their covalent radii and 0.7 Å of both atoms' shortest: Te–Fe 9.1 per nm² at 2.57–2.74 Å, Te–V 6.1 per nm² at 2.57–2.77 Å, Te–Sb 2.0 per nm² at 2.92–2.93 Å", "structure": {"cell_A": [[4.058, 4.058, 0.0], [-12.173, 12.173, 0.0], [0.0, 0.0, 60.48]], "symbols": "Fe V Sb V Sb Fe Fe V Sb V Sb Fe Fe V Sb V Sb Fe Fe V Sb V Sb Fe Fe V Sb V Sb Fe Fe V Sb V Sb Fe Fe V Sb V Sb Fe Fe V Sb V Sb Fe Fe V Sb V Sb Fe Fe V Sb V Sb Fe Fe V Sb V Sb Fe Fe V Sb V Sb Fe Fe V Sb V Sb Fe Fe V Sb V Sb Fe Fe V Sb V Sb Fe Fe V Sb V Sb Fe Fe V Sb V Sb Fe Fe V Sb V Sb Fe Fe V Sb V Sb Fe Fe V Sb V Sb Fe Fe V Sb V Sb Fe Fe V Sb V Sb Fe Fe V Sb V Sb Fe Fe V Sb V Sb Fe Te Te Te Te Te Te Te Te Te Te Te Te Te Te Te Te Te Te Te Te Te Te Te Te Te Te Te Te Te Te Te Te Te Te Te Te Te Te Te Te Te Te Te Te Te Te Te Te Te Te Te Te Te Te Te Te Te Te Te Te Te Te Te Te Te Te Te Te Te Te Te Te", "substrate_atoms": 144, "positions_from_the_learned_potential_A": [[-0.0, 6.09, 6.87], [-9.84, 14.21, 8.17], [-0.01, 3.74, 7.8], [1.7, 6.09, 8.18], [-0.01, 0.32, 7.8], [-2.03, 4.06, 9.41], [2.02, 4.06, 9.41], [-0.0, 0.0, 10.8], [-2.03, 2.03, 10.89], [0.0, 4.06, 10.8], [2.03, 2.03, 10.89], [0.0, 6.09, 12.29], [0.0, 2.03, 12.29], [2.03, 2.03, 13.72], [-0.0, 4.06, 13.72], [-2.03, 2.03, 13.72], [0.0, 0.0, 13.72], [-2.03, 4.06, 15.16], [2.03, 4.06, 15.16], [-12.17, 12.17, 16.59], [-2.03, 2.03, 16.59], [0.0, 4.06, 16.59], [2.03, 2.03, 16.59], [0.0, 6.09, 18.03], [0.0, 2.03, 18.03], [2.03, 2.03, 19.46], [0.0, 4.06, 19.46], [-2.03, 2.03, 19.46], [0.0, 0.0, 19.46], [-2.03, 4.06, 20.9], [2.03, 4.06, 20.9], [-12.17, 12.17, 22.33], [-2.03, 2.03, 22.33], [0.0, 4.06, 22.33], [2.03, 2.03, 22.33], [0.0, 6.09, 23.77], [0.0, 2.03, 23.77], [2.03, 2.04, 25.21], [0.0, 4.06, 25.17], [-2.02, 2.03, 25.2], [-12.16, 12.17, 25.18], [-2.04, 4.05, 26.63], [2.03, 4.05, 26.63], [0.01, 0.12, 28.0], [1.96, 6.08, 28.13], [0.02, 3.95, 27.96], [-10.02, 14.22, 28.14], [0.05, 2.07, 29.47], [-4.06, 10.15, 6.87], [-1.72, 6.09, 8.17], [-4.06, 7.79, 7.8], [-2.35, 10.15, 8.18], [-4.06, 4.38, 7.8], [-6.09, 8.12, 9.41], [-2.03, 8.12, 9.41], [-4.06, 4.06, 10.8], [-6.09, 6.09, 10.89], [-4.06, 8.12, 10.8], [-2.03, 6.09, 10.89], [-4.06, 10.14, 12.29], [-4.06, 6.09, 12.29], [-2.03, 6.09, 13.72], [-4.06, 8.12, 13.72], [-6.09, 6.09, 13.72], [-4.06, 4.06, 13.72], [-6.09, 8.12, 15.16], [-2.03, 8.12, 15.16], [-4.06, 4.06, 16.59], [-6.09, 6.09, 16.59], [-4.06, 8.12, 16.59], [-2.03, 6.09, 16.59], [-4.06, 10.14, 18.03], [-4.06, 6.09, 18.03], [-2.03, 6.09, 19.46], [-4.06, 8.12, 19.46], [-6.09, 6.09, 19.46], [-4.06, 4.06, 19.46], [-6.09, 8.12, 20.9], [-2.03, 8.12, 20.9], [-4.06, 4.06, 22.33], [-6.09, 6.09, 22.33], [-4.06, 8.12, 22.33], [-2.03, 6.09, 22.33], [-4.06, 10.14, 23.77], [-4.06, 6.09, 23.77], [-2.02, 6.09, 25.22], [-4.03, 8.12, 25.23], [-6.08, 6.1, 25.17], [-4.05, 4.05, 25.16], [-6.08, 8.09, 26.62], [-1.98, 8.08, 26.65], [-3.99, 4.09, 27.96], [-5.94, 6.09, 28.01], [-3.98, 8.07, 28.15], [-1.88, 6.07, 28.14], [-3.98, 6.38, 29.52], [-8.12, 14.2, 6.87], [-5.78, 10.15, 8.17], [-8.12, 11.85, 7.8], [-6.41, 14.2, 8.18], [-8.12, 8.44, 7.8], [-10.15, 12.18, 9.41], [-6.09, 12.17, 9.41], [-8.12, 8.12, 10.8], [-10.14, 10.15, 10.89], [-8.11, 12.17, 10.8], [-6.09, 10.15, 10.89], [-8.12, 14.2, 12.29], [-8.12, 10.14, 12.29], [-6.09, 10.14, 13.72], [-8.12, 12.17, 13.72], [-6.09, 14.2, 13.72], [-8.12, 8.12, 13.72], [-10.14, 12.17, 15.16], [-6.09, 12.17, 15.16], [-8.12, 8.12, 16.59], [-6.09, 14.2, 16.59], [-8.12, 12.17, 16.59], [-6.09, 10.14, 16.59], [-8.12, 14.2, 18.03], [-8.12, 10.14, 18.03], [-6.09, 10.14, 19.46], [-8.12, 12.17, 19.46], [-6.09, 14.2, 19.46], [-8.12, 8.12, 19.46], [-10.14, 12.17, 20.9], [-6.09, 12.17, 20.9], [-8.12, 8.12, 22.33], [-6.09, 14.2, 22.33], [-8.12, 12.17, 22.33], [-6.09, 10.14, 22.33], [-8.12, 14.2, 23.77], [-8.12, 10.14, 23.77], [-6.08, 10.14, 25.17], [-8.13, 12.17, 25.17], [-6.09, 14.19, 25.2], [-4.07, 12.17, 25.22], [-10.13, 12.18, 26.65], [-6.13, 12.16, 26.63], [-4.17, 12.17, 28.14], [-6.27, 14.18, 28.1], [-8.21, 12.12, 27.99], [-6.28, 10.11, 27.99], [-8.26, 9.79, 29.49], [-2.87, 3.14, 53.61], [-0.24, 3.3, 52.62], [-0.14, 5.93, 51.48], [-1.17, 1.88, 49.41], [-1.57, 5.07, 48.34], [1.56, 4.65, 47.28], [-2.67, 3.45, 45.32], [-0.05, 3.55, 44.25], [0.04, 6.17, 43.19], [-1.14, 1.93, 41.24], [-1.57, 5.07, 40.17], [1.56, 4.65, 39.11], [-2.67, 3.45, 37.16], [-0.05, 3.55, 36.09], [-0.06, 6.14, 34.89], [-1.46, 1.84, 33.14], [0.05, 4.49, 30.48], [-8.18, 15.9, 30.52], [-5.92, 6.18, 53.61], [-3.29, 6.34, 52.62], [-3.18, 8.97, 51.48], [-4.21, 4.92, 49.41], [-4.61, 8.11, 48.34], [-1.48, 7.7, 47.28], [-5.71, 6.49, 45.32], [-3.09, 6.59, 44.25], [-3.0, 9.22, 43.19], [-4.19, 4.97, 41.24], [-4.61, 8.11, 40.17], [-1.48, 7.7, 39.11], [-5.71, 6.49, 37.16], [-3.09, 6.59, 36.09], [-2.9, 9.22, 35.02], [-2.08, 4.63, 33.02], [-2.68, 7.33, 31.55], [0.09, 7.95, 30.54], [-8.96, 9.22, 53.61], [-6.33, 9.38, 52.62], [-6.22, 12.02, 51.48], [-7.25, 7.96, 49.41], [-7.66, 11.15, 48.34], [-4.52, 10.74, 47.28], [-8.75, 9.54, 45.32], [-6.14, 9.63, 44.25], [-6.04, 12.26, 43.19], [-7.23, 8.02, 41.24], [-7.66, 11.15, 40.17], [-4.52, 10.74, 39.11], [-8.75, 9.54, 37.16], [-6.14, 9.63, 36.09], [-5.94, 12.23, 35.04], [-5.54, 6.79, 31.58], [-6.75, 9.4, 31.57], [-4.1, 10.12, 29.96], [-12.0, 12.27, 53.61], [-9.37, 12.43, 52.62], [-9.27, 15.06, 51.48], [-10.3, 11.01, 49.41], [1.47, 2.02, 48.34], [-7.56, 13.78, 47.28], [0.38, 0.41, 45.32], [-9.18, 12.67, 44.25], [3.09, 3.13, 43.19], [-10.27, 11.06, 41.24], [1.47, 2.02, 40.17], [-7.56, 13.78, 39.11], [0.38, 0.41, 37.16], [-9.18, 12.67, 36.09], [-8.96, 15.3, 34.99], [-5.63, 12.98, 31.43], [1.11, 2.11, 31.82], [-8.32, 12.24, 30.58]], "relaxed_positions_A": [[-0.0, 6.09, 6.87], [-9.84, 14.21, 8.17], [-0.01, 3.74, 7.8], [1.7, 6.09, 8.18], [-0.01, 0.32, 7.8], [-2.03, 4.06, 9.41], [2.02, 4.06, 9.41], [-0.0, 0.0, 10.8], [-2.03, 2.03, 10.89], [0.0, 4.06, 10.8], [2.03, 2.03, 10.89], [0.0, 6.09, 12.29], [0.0, 2.03, 12.29], [2.03, 2.03, 13.72], [0.0, 4.06, 13.72], [-2.03, 2.03, 13.72], [0.0, 0.0, 13.72], [-2.03, 4.06, 15.16], [2.03, 4.06, 15.16], [-12.17, 12.17, 16.59], [-2.03, 2.03, 16.59], [0.0, 4.06, 16.59], [2.03, 2.03, 16.59], [0.0, 6.09, 18.03], [0.0, 2.03, 18.03], [2.03, 2.03, 19.46], [0.0, 4.06, 19.46], [-2.03, 2.03, 19.46], [0.0, 0.0, 19.46], [-2.03, 4.06, 20.9], [2.03, 4.06, 20.9], [-12.17, 12.17, 22.33], [-2.03, 2.03, 22.33], [0.0, 4.06, 22.33], [2.03, 2.03, 22.33], [0.0, 6.09, 23.77], [0.0, 2.03, 23.77], [2.02, 2.05, 25.21], [-0.01, 4.06, 25.18], [-2.03, 2.02, 25.21], [-12.16, 12.17, 25.19], [-2.06, 4.06, 26.62], [2.02, 4.07, 26.6], [0.05, 0.1, 28.04], [1.96, 6.08, 28.13], [0.0, 3.99, 28.02], [-10.03, 14.24, 28.12], [0.05, 2.05, 29.48], [-4.06, 10.15, 6.87], [-1.72, 6.09, 8.17], [-4.06, 7.79, 7.8], [-2.35, 10.15, 8.18], [-4.06, 4.38, 7.8], [-6.09, 8.12, 9.41], [-2.03, 8.12, 9.41], [-4.06, 4.06, 10.8], [-6.09, 6.09, 10.89], [-4.06, 8.12, 10.8], [-2.03, 6.09, 10.89], [-4.06, 10.14, 12.29], [-4.06, 6.09, 12.29], [-2.03, 6.09, 13.72], [-4.06, 8.12, 13.72], [-6.09, 6.09, 13.72], [-4.06, 4.06, 13.72], [-6.09, 8.12, 15.16], [-2.03, 8.12, 15.16], [-4.06, 4.06, 16.59], [-6.09, 6.09, 16.59], [-4.06, 8.12, 16.59], [-2.03, 6.09, 16.59], [-4.06, 10.14, 18.03], [-4.06, 6.09, 18.03], [-2.03, 6.09, 19.46], [-4.06, 8.12, 19.46], [-6.09, 6.09, 19.46], [-4.06, 4.06, 19.46], [-6.09, 8.12, 20.9], [-2.03, 8.12, 20.9], [-4.06, 4.06, 22.33], [-6.09, 6.09, 22.33], [-4.06, 8.12, 22.33], [-2.03, 6.09, 22.33], [-4.06, 10.14, 23.77], [-4.06, 6.09, 23.77], [-2.04, 6.07, 25.21], [-4.05, 8.11, 25.22], [-6.1, 6.09, 25.19], [-4.07, 4.05, 25.17], [-6.09, 8.11, 26.65], [-2.01, 8.11, 26.67], [-3.99, 4.1, 27.98], [-5.97, 6.1, 28.02], [-3.97, 8.06, 28.16], [-1.86, 6.07, 28.14], [-3.98, 6.37, 29.5], [-8.12, 14.2, 6.87], [-5.78, 10.15, 8.17], [-8.12, 11.85, 7.8], [-6.41, 14.2, 8.18], [-8.12, 8.44, 7.8], [-10.15, 12.18, 9.41], [-6.09, 12.17, 9.41], [-8.12, 8.12, 10.8], [-10.14, 10.15, 10.89], [-8.11, 12.17, 10.8], [-6.09, 10.15, 10.89], [-8.12, 14.2, 12.29], [-8.12, 10.14, 12.29], [-6.09, 10.14, 13.72], [-8.12, 12.17, 13.72], [-6.09, 14.2, 13.72], [-8.12, 8.12, 13.72], [-10.14, 12.17, 15.16], [-6.09, 12.17, 15.16], [-8.12, 8.12, 16.59], [-6.09, 14.2, 16.59], [-8.12, 12.17, 16.59], [-6.09, 10.14, 16.59], [-8.12, 14.2, 18.03], [-8.12, 10.14, 18.03], [-6.09, 10.14, 19.46], [-8.12, 12.17, 19.46], [-6.09, 14.2, 19.46], [-8.12, 8.12, 19.46], [-10.14, 12.17, 20.9], [-6.09, 12.17, 20.9], [-8.12, 8.12, 22.33], [-6.09, 14.2, 22.33], [-8.12, 12.17, 22.33], [-6.09, 10.14, 22.33], [-8.12, 14.2, 23.77], [-8.12, 10.14, 23.77], [-6.07, 10.14, 25.18], [-8.11, 12.18, 25.17], [-6.08, 14.21, 25.21], [-4.07, 12.17, 25.22], [-10.12, 12.17, 26.64], [-6.12, 12.17, 26.65], [-4.17, 12.21, 28.16], [-6.28, 14.2, 28.12], [-8.21, 12.13, 28.02], [-6.24, 10.12, 28.0], [-8.23, 9.83, 29.48], [-2.82, 3.14, 53.75], [-0.19, 3.3, 52.76], [-0.09, 5.93, 51.62], [-1.12, 1.87, 49.55], [-1.52, 5.07, 48.48], [1.62, 4.65, 47.42], [-2.61, 3.45, 45.46], [0.0, 3.54, 44.39], [0.09, 6.17, 43.33], [-1.09, 1.93, 41.38], [-1.52, 5.07, 40.31], [1.62, 4.65, 39.25], [-2.61, 3.45, 37.29], [0.0, 3.54, 36.23], [-0.01, 6.14, 35.07], [-1.46, 1.86, 33.37], [0.16, 4.37, 30.56], [-8.45, 15.9, 30.56], [-5.87, 6.18, 53.75], [-3.24, 6.34, 52.76], [-3.13, 8.97, 51.62], [-4.16, 4.92, 49.55], [-4.56, 8.11, 48.48], [-1.43, 7.69, 47.42], [-5.66, 6.49, 45.46], [-3.04, 6.59, 44.39], [-2.95, 9.22, 43.33], [-4.14, 4.97, 41.38], [-4.56, 8.11, 40.31], [-1.43, 7.69, 39.25], [-5.66, 6.49, 37.29], [-3.04, 6.59, 36.23], [-2.85, 9.22, 35.18], [-1.88, 4.64, 32.98], [-2.63, 7.33, 31.48], [0.09, 7.9, 30.56], [-8.91, 9.22, 53.75], [-6.28, 9.38, 52.76], [-6.17, 12.02, 51.62], [-7.2, 7.96, 49.55], [-7.61, 11.15, 48.48], [-4.47, 10.74, 47.42], [-8.7, 9.54, 45.46], [-6.09, 9.63, 44.39], [-5.99, 12.26, 43.33], [-7.18, 8.02, 41.38], [-7.61, 11.15, 40.31], [-4.47, 10.74, 39.25], [-8.7, 9.54, 37.29], [-6.09, 9.63, 36.23], [-5.89, 12.25, 35.2], [-5.53, 6.8, 31.59], [-6.69, 9.41, 31.58], [-4.09, 10.15, 29.99], [-11.95, 12.27, 53.75], [-9.32, 12.43, 52.76], [-9.22, 15.06, 51.62], [-10.25, 11.0, 49.55], [1.52, 2.02, 48.48], [-7.51, 13.78, 47.42], [0.43, 0.41, 45.46], [-9.13, 12.67, 44.39], [3.14, 3.13, 43.33], [-10.22, 11.06, 41.38], [1.52, 2.02, 40.31], [-7.51, 13.78, 39.25], [0.43, 0.41, 37.29], [-9.13, 12.67, 36.23], [-8.92, 15.31, 35.15], [-5.6, 13.02, 31.45], [1.07, 1.71, 31.87], [-8.26, 12.28, 30.63]], "largest_force_eV_per_A": 0.059}, "notes_on_the_results": {"warnings": ["Alone, the slab of VFeSb has states deep in its gap, as a face that isn't fully reconstructed does. Its bare levels, the dipole and the work may therefore be far from a real surface's, and so may the line-up where the crystals hardly bond.", "The joined cell has next to no gap in r²SCAN, so the offsets depend on how the states there are filled.", "The joined cell has rearranged, moving an atom of Te in Te by 2.8 Å, and another search could end elsewhere."]}, "run_times": ["structure search with the learned potential PET-MAD and D3 (216 atoms): 389 s on 16 vCPUs (AMD EPYC).", "r²SCAN+rVV10 potentials and edges of a bulk crystal in our DFT code, 2 runs (3 atoms): 4 to 7 s each on 16 vCPUs (AMD EPYC, Intel Xeon).", "HSE06 band edges of a bulk crystal in our DFT code, 2 runs (3 atoms): 7 to 13 s each on 16 vCPUs (AMD EPYC).", "r²SCAN+rVV10 relaxation of a slab in our DFT code (216 atoms): 1,874 s on 60 vCPUs (Intel Xeon).", "r²SCAN+rVV10 single point of a slab in our DFT code, 3 runs (72 to 216 atoms): 50 to 588 s each on 16 vCPUs (AMD EPYC).", "r²SCAN+rVV10 relaxation of a slab in our DFT code, 2 runs (72 to 144 atoms): 97 to 311 s each on 16 vCPUs (AMD EPYC, Intel Xeon).", "r²SCAN+rVV10 relaxation of a slab in our DFT code, with no result as it stopped with an error, 2 runs: 557 to 627 s each on 16 vCPUs (AMD EPYC, Intel Xeon)."]}